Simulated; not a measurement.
{"series": "On bare CaO(100), one Ca atom takes 2 Cl and then 2 of a neutral base", "what_changes": "the ligand", "about": "These values are gathered from the members' own records, and the series may have further members that aren't given here. A pair of members is compared in the methods that have both. The methods disagree on it if two put it in opposite orders, each by more than any stated margin, and it's otherwise too close to tell if one is within that margin. Signs are counted likewise. A percentage is null where the mean size is within the margin. Agreement between methods doesn't show that they're right.", "quantities": [{"quantity": "the energy to take up the last ligand, in eV", "methods_and_checks": ["A model of a step in thermal atomic layer etching. Materials and reagents are varied systematically, so this pair needn't be a known or workable etch. Each value is the energy of its equation's right side less the left, so a large positive one is a very unfavourable step. What isn't in square brackets is a gas. Each gas is the one written molecule, though some would condense or form dimers, as those of Al and Ga do strongly. Plane-wave PAW DFT, with no zero-point terms. Learned potentials proposed the structures, r²SCAN+rVV10 converged them, and any other method is a single point on those. RPBE has no dispersion term, so can put a state that dispersion binds, as it does a large adsorbed molecule, far too high. This sort of step hasn't been checked against measurements on surfaces. With two or more ligands on the atom, one search alone can miss a far lower form. "], "members": [{"member": "CO", "note": "One of its states wasn't found as a sound minimum, though it may have one."}, {"member": "NH₃", "note": "[Ca with 2 Cl and 1 NH₃, 2 H] + NH₃ → [Ca with 2 Cl and 2 NH₃, 2 H]. With 2 Cl and 2 NH₃, the Ca atom has moved 3.0 Å from its site, and is already partly removed. By a learned potential, the surface with 2 Cl and 2 NH₃ on its Ca atom and 2 H on its O atoms is metastable by about 1.4 eV.", "r²SCAN+rVV10": -0.47, "HSE06-D3(BJ)": -0.45, "rev-vdW-DF2": -0.45, "RPBE": -0.15, "ωB97M-V": -0.4}, {"member": "py", "note": "[Ca with 2 Cl and 1 py, 2 H] + pyridine → [Ca with 2 Cl and 2 py, 2 H]. With 2 Cl and 2 py, the Ca atom has moved 3.2 Å from its site, and is already partly removed. py is pyridine. By a learned potential, the surface with 2 Cl and 2 py on its Ca atom and 2 H on its O atoms is metastable by about 1.0 eV. Its own record lists a doubt.", "r²SCAN+rVV10": -0.08, "HSE06-D3(BJ)": -0.15, "rev-vdW-DF2": -0.07, "RPBE": 0.58, "ωB97M-V": -0.13}], "agreement": {"margin": 0.03, "all methods but RPBE": {"on_each_member's_sign": {"agree": 2, "disagree": 0}, "on_each_pair's_order": {"agree": 1, "disagree": 0}}, "all methods": {"on_each_member's_sign": {"agree": 1, "disagree": 1}, "on_each_pair's_order": {"agree": 1, "disagree": 0}}, "HSE06-D3(BJ) against r²SCAN+rVV10": {"on_each_member's_sign": {"agree": 2, "disagree": 0}, "on_each_pair's_order": {"agree": 1, "disagree": 0}, "mean_difference": -0.025, "mean_absolute_difference_as_percent_of_the_mean_size": 16.4, "mean_absolute_difference_in_changes_between_members_as_percent_of_their_mean_size": 23.1}, "rev-vdW-DF2 against r²SCAN+rVV10": {"on_each_member's_sign": {"agree": 2, "disagree": 0}, "on_each_pair's_order": {"agree": 1, "disagree": 0}, "mean_difference": 0.015, "mean_absolute_difference_as_percent_of_the_mean_size": 5.5, "mean_absolute_difference_in_changes_between_members_as_percent_of_their_mean_size": 2.6}, "ωB97M-V against r²SCAN+rVV10": {"on_each_member's_sign": {"agree": 2, "disagree": 0}, "on_each_pair's_order": {"agree": 1, "disagree": 0}, "mean_difference": 0.01, "mean_absolute_difference_as_percent_of_the_mean_size": 21.8, "mean_absolute_difference_in_changes_between_members_as_percent_of_their_mean_size": 30.8}, "RPBE against r²SCAN+rVV10": {"on_each_member's_sign": {"agree": 1, "disagree": 1}, "on_each_pair's_order": {"agree": 1, "disagree": 0}, "mean_difference": 0.49, "mean_absolute_difference_as_percent_of_the_mean_size": 178.2, "mean_absolute_difference_in_changes_between_members_as_percent_of_their_mean_size": 87.2}}}, {"quantity": "the energy for the atom to leave with its ligands, in eV", "methods_and_checks": ["A model of a step in thermal atomic layer etching. Materials and reagents are varied systematically, so this pair needn't be a known or workable etch. Each value is the energy of its equation's right side less the left, so a large positive one is a very unfavourable step. What isn't in square brackets is a gas. Each gas is the one written molecule, though some would condense or form dimers, as those of Al and Ga do strongly. Plane-wave PAW DFT, with no zero-point terms. Learned potentials proposed the structures, r²SCAN+rVV10 converged them, and any other method is a single point on those. RPBE has no dispersion term, so can put a state that dispersion binds, as it does a large adsorbed molecule, far too high. This sort of step hasn't been checked against measurements on surfaces. With two or more ligands on the atom, one search alone can miss a far lower form. "], "members": [{"member": "CO", "note": "One of its states wasn't found as a sound minimum, though it may have one."}, {"member": "NH₃", "note": "[Ca with 2 Cl and 2 NH₃, 2 H] → [vacancy, 2 H] + CaCl₂(NH₃)₂. With 2 Cl and 2 NH₃, the Ca atom has moved 3.0 Å from its site, and is already partly removed. By a learned potential, the surface with 2 Cl and 2 NH₃ on its Ca atom and 2 H on its O atoms is metastable by about 1.4 eV.", "r²SCAN+rVV10": 3.15, "HSE06-D3(BJ)": 3.52, "rev-vdW-DF2": 2.79, "RPBE": 1.45, "ωB97M-V": 3.12}, {"member": "py", "note": "[Ca with 2 Cl and 2 py, 2 H] → [vacancy, 2 H] + CaCl₂(py)₂. With 2 Cl and 2 py, the Ca atom has moved 3.2 Å from its site, and is already partly removed. By a learned potential, the surface with 2 Cl and 2 py on its Ca atom and 2 H on its O atoms is metastable by about 1.0 eV. Its own record lists a doubt.", "r²SCAN+rVV10": 3.17, "HSE06-D3(BJ)": 3.72, "rev-vdW-DF2": 2.77, "RPBE": 0.82, "ωB97M-V": 3.24}], "agreement": {"margin": 0.03, "all methods but RPBE": {"on_each_member's_sign": {"agree": 2, "disagree": 0}, "on_each_pair's_order": {"agree": 0, "disagree": 0, "too_close_to_tell": 1}}, "all methods": {"on_each_member's_sign": {"agree": 2, "disagree": 0}, "on_each_pair's_order": {"agree": 0, "disagree": 1}}, "HSE06-D3(BJ) against r²SCAN+rVV10": {"on_each_member's_sign": {"agree": 2, "disagree": 0}, "on_each_pair's_order": {"agree": 0, "disagree": 0, "too_close_to_tell": 1}, "mean_difference": 0.46, "mean_absolute_difference_as_percent_of_the_mean_size": 14.6, "mean_absolute_difference_in_changes_between_members_as_percent_of_their_mean_size": null}, "rev-vdW-DF2 against r²SCAN+rVV10": {"on_each_member's_sign": {"agree": 2, "disagree": 0}, "on_each_pair's_order": {"agree": 0, "disagree": 0, "too_close_to_tell": 1}, "mean_difference": -0.38, "mean_absolute_difference_as_percent_of_the_mean_size": 12.0, "mean_absolute_difference_in_changes_between_members_as_percent_of_their_mean_size": null}, "ωB97M-V against r²SCAN+rVV10": {"on_each_member's_sign": {"agree": 2, "disagree": 0}, "on_each_pair's_order": {"agree": 0, "disagree": 0, "too_close_to_tell": 1}, "mean_difference": 0.02, "mean_absolute_difference_as_percent_of_the_mean_size": 1.6, "mean_absolute_difference_in_changes_between_members_as_percent_of_their_mean_size": null}, "RPBE against r²SCAN+rVV10": {"on_each_member's_sign": {"agree": 2, "disagree": 0}, "on_each_pair's_order": {"agree": 0, "disagree": 0, "too_close_to_tell": 1}, "mean_difference": -2.02, "mean_absolute_difference_as_percent_of_the_mean_size": 64.1, "mean_absolute_difference_in_changes_between_members_as_percent_of_their_mean_size": null}}}, {"quantity": "the energy of the whole removal from this site, in eV", "methods_and_checks": ["A model of a step in thermal atomic layer etching. Materials and reagents are varied systematically, so this pair needn't be a known or workable etch. Each value is the energy of its equation's right side less the left, so a large positive one is a very unfavourable step. What isn't in square brackets is a gas. Each gas is the one written molecule, though some would condense or form dimers, as those of Al and Ga do strongly. Plane-wave PAW DFT, with no zero-point terms. Learned potentials proposed the structures, r²SCAN+rVV10 converged them, and any other method is a single point on those. RPBE has no dispersion term, so can put a state that dispersion binds, as it does a large adsorbed molecule, far too high. This sort of step hasn't been checked against measurements on surfaces. With two or more ligands on the atom, one search alone can miss a far lower form. "], "members": [{"member": "CO", "note": "[surface] + 2 HCl + 2 CO → [vacancy, 2 H] + CaCl₂(CO)₂.", "r²SCAN+rVV10": -0.7, "HSE06-D3(BJ)": -0.47, "rev-vdW-DF2": -0.57, "RPBE": -0.87, "ωB97M-V": -0.5}, {"member": "NH₃", "note": "[surface] + 2 HCl + 2 NH₃ → [vacancy, 2 H] + CaCl₂(NH₃)₂.", "r²SCAN+rVV10": -1.93, "HSE06-D3(BJ)": -1.74, "rev-vdW-DF2": -1.73, "RPBE": -1.96, "ωB97M-V": -1.85}, {"member": "py", "note": "[surface] + 2 HCl + 2 pyridine → [vacancy, 2 H] + CaCl₂(py)₂. Its own record lists a doubt.", "r²SCAN+rVV10": -2.25, "HSE06-D3(BJ)": -2.1, "rev-vdW-DF2": -2.05, "RPBE": -2.08, "ωB97M-V": -2.2}], "agreement": {"margin": 0.03, "all methods but RPBE": {"on_each_member's_sign": {"agree": 3, "disagree": 0}, "on_each_pair's_order": {"agree": 3, "disagree": 0}}, "all methods": {"on_each_member's_sign": {"agree": 3, "disagree": 0}, "on_each_pair's_order": {"agree": 3, "disagree": 0}}, "HSE06-D3(BJ) against r²SCAN+rVV10": {"on_each_member's_sign": {"agree": 3, "disagree": 0}, "on_each_pair's_order": {"agree": 3, "disagree": 0}, "mean_difference": 0.19, "mean_absolute_difference_as_percent_of_the_mean_size": 11.7, "mean_absolute_difference_in_changes_between_members_as_percent_of_their_mean_size": 5.2}, "rev-vdW-DF2 against r²SCAN+rVV10": {"on_each_member's_sign": {"agree": 3, "disagree": 0}, "on_each_pair's_order": {"agree": 3, "disagree": 0}, "mean_difference": 0.177, "mean_absolute_difference_as_percent_of_the_mean_size": 10.9, "mean_absolute_difference_in_changes_between_members_as_percent_of_their_mean_size": 4.5}, "ωB97M-V against r²SCAN+rVV10": {"on_each_member's_sign": {"agree": 3, "disagree": 0}, "on_each_pair's_order": {"agree": 3, "disagree": 0}, "mean_difference": 0.11, "mean_absolute_difference_as_percent_of_the_mean_size": 6.8, "mean_absolute_difference_in_changes_between_members_as_percent_of_their_mean_size": 9.7}, "RPBE against r²SCAN+rVV10": {"on_each_member's_sign": {"agree": 3, "disagree": 0}, "on_each_pair's_order": {"agree": 3, "disagree": 0}, "mean_difference": -0.01, "mean_absolute_difference_as_percent_of_the_mean_size": 7.6, "mean_absolute_difference_in_changes_between_members_as_percent_of_their_mean_size": 21.9}}}, {"quantity": "the energy of the whole removal from the bulk crystal, in eV", "methods_and_checks": ["A model of a step in thermal atomic layer etching. Materials and reagents are varied systematically, so this pair needn't be a known or workable etch. Each value is the energy of its equation's right side less the left, so a large positive one is a very unfavourable step. What isn't in square brackets is a gas. Each gas is the one written molecule, though some would condense or form dimers, as those of Al and Ga do strongly. Plane-wave PAW DFT, with no zero-point terms. Learned potentials proposed the structures, r²SCAN+rVV10 converged them, and any other method is a single point on those. RPBE has no dispersion term, so can put a state that dispersion binds, as it does a large adsorbed molecule, far too high. This sort of step hasn't been checked against measurements on surfaces. With two or more ligands on the atom, one search alone can miss a far lower form. "], "members": [{"member": "CO", "note": "[Ca's share of the crystal] + 2 HCl + 2 CO → CaCl₂(CO)₂ + H₂O.", "r²SCAN+rVV10": 0.1, "HSE06-D3(BJ)": 0.26, "rev-vdW-DF2": 0.11, "RPBE": -0.49, "ωB97M-V": 0.22}, {"member": "NH₃", "note": "[Ca's share of the crystal] + 2 HCl + 2 NH₃ → CaCl₂(NH₃)₂ + H₂O.", "r²SCAN+rVV10": -1.13, "HSE06-D3(BJ)": -1.01, "rev-vdW-DF2": -1.05, "RPBE": -1.58, "ωB97M-V": -1.13}, {"member": "py", "note": "[Ca's share of the crystal] + 2 HCl + 2 pyridine → CaCl₂(py)₂ + H₂O. Its own record lists a doubt.", "r²SCAN+rVV10": -1.45, "HSE06-D3(BJ)": -1.37, "rev-vdW-DF2": -1.38, "RPBE": -1.7, "ωB97M-V": -1.49}], "agreement": {"margin": 0.03, "all methods but RPBE": {"on_each_member's_sign": {"agree": 3, "disagree": 0}, "on_each_pair's_order": {"agree": 3, "disagree": 0}}, "all methods": {"on_each_member's_sign": {"agree": 2, "disagree": 1}, "on_each_pair's_order": {"agree": 3, "disagree": 0}}, "HSE06-D3(BJ) against r²SCAN+rVV10": {"on_each_member's_sign": {"agree": 3, "disagree": 0}, "on_each_pair's_order": {"agree": 3, "disagree": 0}, "mean_difference": 0.12, "mean_absolute_difference_as_percent_of_the_mean_size": 13.4, "mean_absolute_difference_in_changes_between_members_as_percent_of_their_mean_size": 5.2}, "rev-vdW-DF2 against r²SCAN+rVV10": {"on_each_member's_sign": {"agree": 3, "disagree": 0}, "on_each_pair's_order": {"agree": 3, "disagree": 0}, "mean_difference": 0.0533, "mean_absolute_difference_as_percent_of_the_mean_size": 6.0, "mean_absolute_difference_in_changes_between_members_as_percent_of_their_mean_size": 4.5}, "ωB97M-V against r²SCAN+rVV10": {"on_each_member's_sign": {"agree": 3, "disagree": 0}, "on_each_pair's_order": {"agree": 3, "disagree": 0}, "mean_difference": 0.0267, "mean_absolute_difference_as_percent_of_the_mean_size": 6.0, "mean_absolute_difference_in_changes_between_members_as_percent_of_their_mean_size": 10.3}, "RPBE against r²SCAN+rVV10": {"on_each_member's_sign": {"agree": 2, "disagree": 1}, "on_each_pair's_order": {"agree": 3, "disagree": 0}, "mean_difference": -0.43, "mean_absolute_difference_as_percent_of_the_mean_size": 48.1, "mean_absolute_difference_in_changes_between_members_as_percent_of_their_mean_size": 21.9}}}]}